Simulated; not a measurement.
{"formula": "RaMnSbF", "space_group": "P4/nmm", "property": "altermagnetism and spin splitting", "method": {"name": "r²SCAN+rVV10", "program": "dft", "known_error": "Its classing of a given order agreed with a second analysis for all 137 antiferromagnets in our tests, so it is as sure as the calculated order and structure."}, "notes": ["These values belong to the calculated collinear order, which may well not be the real one, and another order would have others.", "In the calculated order, spins are opposed in all of the Mn–Mn pairs at 3.21 Å and in none at 4.54 Å. The real crystal's pattern can be another.", "The values leave out spin–orbit coupling.", "The remaining notes are on the crystal's structure and ground state.", "Nearly all the compounds of Ra from which the hull is built are copies of like elements' compounds, so a missing competing phase is likelier than usual.", "Without a U, the gap in r²SCAN+rVV10 of a compound with moments on an open d shell can be several times too narrow.", "With spin–orbit coupling a gap in r²SCAN+rVV10 is usually too narrow, so it needn't be nearer the real one than the gap without.", "r²SCAN+rVV10 can choose the wrong magnetic order, or give one to a crystal that really has none."], "values": {"is_altermagnet": false, "largest_spin_moment_within_a_sphere_μB": 4.2}, "structure": {"origin_choice": 2, "cell": {"a": 4.537, "c": 9.963}, "sites": [["Ra", "2c", 0.25, 0.25, 0.3489], ["Mn", "2a", 0.75, 0.25, 0], ["Sb", "2c", 0.25, 0.25, 0.841], ["F", "2b", 0.75, 0.25, 0.5]], "relaxed_in": "r²SCAN+rVV10", "starting_structure": "a guess, made by putting other elements into another crystal's structure, with its cell estimated from like compounds, by learned potentials and a fit to DFT's volumes"}, "ground_state": {"method": "r²SCAN+rVV10", "program": "dft", "energy_above_hull_meV_per_atom": 0, "magnetic_order": "antiferromagnetic"}, "notes_on_the_results": {"notes": ["It isn't an altermagnet, since an inversion takes one spin's atoms to the other's, which makes the two spins' bands the same at every k-point. None of the orders that were searched is one."]}}